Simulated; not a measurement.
{"property": "segregation of a dopant, solute or vacancy to a planar fault", "host": "CdTe", "host_structure": "zinc-blende", "fault": "coherent twin boundary on (1 1 1)", "guest": "a vacancy of Te, neutral", "series": ["Guests on sites of Te at the coherent twin boundary on (1 1 1) in zinc-blende CdTe"], "definition": "A segregation energy is that of the cell with the guest at a site, less that with it at the reference, 9.0 Å from the fault's middle. A negative one means that the fault binds the guest. The twin is a rotated one, which keeps the crystal's polarity. The record is for this charge alone, which needn't be the stable one.", "method": "r²SCAN, with plane waves and PAW, in a fixed periodic cell of 240 sites, in which the faults lie 19 Å apart and the guest 16.1 Å from its images. The learned potential PET-MAD, which knows no charge, relaxed 15 starts, with the guest or its neighbours pushed off each site. r²SCAN relaxed every atom, from each ideal site and from a form off it, shaken and without symmetry. The plane waves faded out smoothly about a cutoff of 390 eV, with Gaussian smearing of 0.01 eV, and energies are taken to zero width. The k-mesh was 2×2×1, shifted off Γ. The DFT code's search for lower electronic states ran on each final structure, and included magnetic ones. HSE06 and PBEsol repeated the main sites as single points on r²SCAN's structures, at 300 and 300 eV. The structures were scaled by 0.990 for PBEsol, which brings the pure host to that functional's own volume. There is no spin–orbit coupling, and no vibration or temperature. Neighbours are listed out to 3.46 Å, or to 1.22 times the nearest one's distance if that is more. Each site was also relaxed from two starts with two of its neighbours drawn together, and from two with three.", "known_errors": "No segregation energy has been checked against a measurement. Wider or longer cells moved ten guests' energies by 0.003 eV (3%) on average, and at most by 0.019. A search with about three times the starts, and harder shakes, changed one of 32 cases drawn at random by over 0.01 eV: an interstitial H, by 0.08. None of those guests had a lone pair.", "doubts": ["Some of these results are doubtful; see the notes after them."], "segregation_energy_on_the_site_nearest_the_fault's_middle_eV": {"r2SCAN": -0.006, "HSE06": -0.006, "PBEsol": -0.011}, "agreement": "A method is within 0.01 of zero, so the sign is unsure. They span 0.005, or 65% of their mean size.", "sites": [{"height_ang": 1.42, "segregation_energy_eV": {"r2SCAN": -0.006, "HSE06": -0.006, "PBEsol": -0.011}, "r2SCAN": {"without_the_guest": {"stacking": "hexagonal", "neighbours_ang": "4 Cd at 2.841", "bader_charge_e": -0.62}, "neighbours_ang": "1 Cd at 1.934, 1 Cd at 2.004, 2 Cd at 3.404", "gap_on_a_mesh_that_misses_the_band_edges_eV": 1.65}}, {"height_ang": -2.37, "segregation_energy_eV": {"r2SCAN": -0.001, "HSE06": -0.002, "PBEsol": 0.0}, "r2SCAN": {"without_the_guest": {"stacking": "cubic", "neighbours_ang": "4 Cd at 2.841", "bader_charge_e": -0.62}, "neighbours_ang": "1 Cd at 1.972, 1 Cd at 2.009, 2 Cd at 3.417", "gap_on_a_mesh_that_misses_the_band_edges_eV": 1.65}}, {"height_ang": 5.21, "segregation_energy_eV": {"r2SCAN": 0.002}, "r2SCAN": {"without_the_guest": {"stacking": "cubic", "neighbours_ang": "4 Cd at 2.840", "bader_charge_e": -0.62}, "neighbours_ang": "1 Cd at 1.946, 1 Cd at 2.021, 2 Cd at 3.407", "gap_on_a_mesh_that_misses_the_band_edges_eV": 1.64}}, {"height_ang": -6.16, "segregation_energy_eV": {"r2SCAN": 0.001}, "r2SCAN": {"without_the_guest": {"stacking": "cubic", "neighbours_ang": "4 Cd at 2.840", "bader_charge_e": -0.62}, "neighbours_ang": "1 Cd at 1.954, 1 Cd at 2.008, 2 Cd at 3.409", "gap_on_a_mesh_that_misses_the_band_edges_eV": 1.65}}, {"height_ang": 8.99, "role": "the reference", "stands_at_eV": 0.0, "r2SCAN": {"without_the_guest": {"stacking": "cubic", "neighbours_ang": "4 Cd at 2.840", "bader_charge_e": -0.62}, "neighbours_ang": "1 Cd at 1.950, 1 Cd at 2.012, 2 Cd at 3.407", "gap_on_a_mesh_that_misses_the_band_edges_eV": 1.66}}], "relaxation_volume_at_the_reference_from_the_cell's_pressure_r2SCAN_ang3": -24.5, "clean_fault_r2SCAN": {"energy_mJ_per_m2": 4.6, "expansion_along_the_normal_ang": 0.01, "volume_for_each_site_ang3": 35.27}, "perfect_crystal_r2SCAN": {"space_group": "F-43m (216)", "unstrained_cell_to_which_the_indices_refer": {"a_ang": 6.558, "b_ang": 6.558, "c_ang": 6.558, "alpha": 90.0, "beta": 90.0, "gamma": 90.0}, "bulk_modulus_at_fixed_shape_and_sites_GPa": 40, "unstrained_gap_eV": 1.17}, "structures_r2SCAN": {"about": "The atoms are those nearest the guest, in Å from it, with z along the fault's normal.", "cell_ang": [[13.911, -8.031, 0.0], [0.0, 16.063, 0.0], [0.0, 0.0, 37.88]], "at_a_height_of_1.42_ang": ["Cd -1.650 0.954 0.329", "Cd -0.263 0.152 -1.981", "Cd -0.017 -3.218 1.107", "Cd 2.779 1.625 1.107", "Te -2.193 1.267 3.400", "Te -0.045 -2.423 -3.603", "Te 2.076 1.252 -3.603", "Te -4.490 0.041 -0.011", "Te -2.280 3.870 -0.012", "Te -2.315 1.338 -3.777", "Te 0.027 -2.677 3.827", "Te 2.332 1.316 3.827", "Te 4.675 -0.041 -0.032", "Te 2.375 -4.027 -0.032", "Te -2.396 -4.036 -0.031", "Te 2.298 4.094 -0.031"], "at_the_reference": ["Cd -1.665 0.962 0.321", "Cd -0.276 0.160 -1.986", "Cd 2.782 1.622 1.112", "Cd -0.014 -3.220 1.112", "Te -2.195 1.268 3.400", "Te 2.034 -1.174 -3.554", "Te -4.501 0.039 -0.001", "Te -2.285 3.879 -0.001", "Te -2.263 -1.255 -3.711", "Te -0.044 2.588 -3.711", "Te 0.025 -2.677 3.830", "Te 2.331 1.317 3.830", "Te 2.374 -4.034 -0.028", "Te 4.681 -0.039 -0.028", "Te -2.386 -4.034 -0.045", "Te 2.301 4.084 -0.046"]}, "notes_on_the_results": {"doubts": ["Every method takes the structures that r²SCAN prefers. At one or more sites, PBEsol prefers another form or spin, so from its own lowest structures its energies would differ.", "In these narrow cells the rebonded form of such a vacancy differs by up to 0.06 eV in r²SCAN between directions that are alike in the perfect crystal. By an estimate that shifts a site's energy by up to about 0.025 eV, which can be over 100% of it."]}, "run_times": ["r²SCAN relaxation of the perfect crystal, in the DFT code (2 atoms): 9 s on 8 vCPUs (AMD EPYC).", "r²SCAN relaxation of a fault, with single points of it and of the perfect crystal, in the DFT code (20 atoms): 92 s on 16 vCPUs (AMD EPYC).", "a search of a guest's sites and forms on the learned potential PET-MAD (240 atoms): 83 s on 16 vCPUs (AMD EPYC).", "r²SCAN runs of the wide cell without a guest, in the DFT code, 2 runs (240 atoms): 146 to 356 s each on 16 vCPUs (AMD EPYC, AMD EPYC 9755).", "r²SCAN relaxation and single point of a guest at one site, in the DFT code, 30 runs (239 atoms): 36 to 57 s each on one H100.", "HSE06 single points on r²SCAN's structures, in the DFT code (239 atoms): 176 s on one H100.", "PBEsol search for the perfect crystal's volume, in the DFT code (2 atoms): 4 s on 8 vCPUs (AMD EPYC).", "PBEsol single points on r²SCAN's structures, in the DFT code, 3 runs (239 atoms): 500 to 754 s each on 16 vCPUs (AMD EPYC 9755, Intel Xeon 6975P-C)."]}